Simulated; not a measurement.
{"material": "Fm-3m Mg₂Si(110) on R-3m NiBr₂(0001)", "family": "junctions of semiconductors and insulators", "design": {"substrate": "NiBr2", "film": "Mg2Si", "fit": 1}, "method": "One abrupt interface between two stoichiometric slabs in vacuum, at 0 K, with the film strained to the substrate. Indices are on the axes of each space group's standard setting. Each crystal was relaxed beforehand in r²SCAN+rVV10 in VASP. The learned potential PET-MAD ranked its faces and endings, and with D3 chose the arrangement, and but for magnetic metals and some other magnets set the film's thinning and inner displacements and each slab's far face, which DFT holds as they are. r²SCAN+rVV10 in our DFT code (PAW, 480 eV, dipole correction) relaxed up to 6 Å on each side of the interface, and the same atoms of each slab alone, for up to three pairs of endings. The values are those of the pair with the highest work of separation less the cost of its two cuts, which is the potential's less what the bare slabs gain in DFT. Band edges are those of the unstrained bulk crystals in HSE06, plus any spin–orbit shift from r²SCAN in VASP, lined up by the atoms' potentials in each slab's middle, and followed to the interface along any field there.", "check_against_measurements": {"summary": "The valence offsets were compared with published measurements on 103 pairs, whatever face was measured, and the conduction offsets on 40, many of them derived from measured gaps. They were 0.91 and 0.93 eV off (root mean square). Half of the valence offsets were within 0.38 eV, but 19 missed by over 1 eV, and the worst by 3.9 eV. Sorted afterwards, those with a face that is said to be made neutral by a partly filled plane, or with a warning of a field, did no better than predicting no change, and those with a gap of over 6 eV were about 1.2 eV off. The work and the dipole are unchecked. About a fifth of the library was added after this comparison: most of its magnets, ordered alloys and semimetals, every crystal of over 24 atoms, and those with Pr, Nd or a noble gas.", "properties": {"valence offset": {"bar": "missed, with a mean error in a change of 0.92 eV, against a bar of 0.35 and 1.76 for predicting no change", "least_change_taken_as_resolved": "0.95 eV"}, "conduction offset": {"bar": "missed, with a mean error in a change of 0.70 eV, against a bar of 0.35 and 1.42 for predicting no change", "least_change_taken_as_resolved": "0.95 eV"}}}, "known_limit": "Our DFT code often warns that a k-mesh, which is shifted off Γ, lacks the crystal's symmetry. For 107 bulk crystals with that warning, the HSE06 gaps were within 0.1 eV of VASP's. Its effect on the slabs is untested.", "warnings": ["HSE06 can miss a magnet's gap by over 1 eV. It makes those of iron(III)'s and chromium(III)'s oxides too wide, and those of manganese(II)'s compounds too narrow.", "Nothing tests how far the two crystals would react in time, or whether this interface could be grown. Other faces, endings or oxygen contents can give very different values."], "substrate": {"formula": "NiBr2", "space_group": "R-3m", "lattice_lengths_A": [3.643, 3.643, 18.213], "face": "(0001)", "cells_in_the_ending": 1, "outer_planes_before_relaxing": "Br, Ni at 1.4 Å, Br at 2.8 Å", "on_the_relaxed_bare_face": "each element's outermost atom lies at a depth of 0.0 Å for Br and 1.4 Å for Ni", "hse06_gap_eV": 3.28, "r2scan_rvv10_gap_without_spin_orbit_coupling_eV": 1.82, "spin_orbit_coupling_included": true, "bare_ionisation_energy_eV": 7.15, "bare_electron_affinity_eV": 3.87}, "film": {"formula": "Mg2Si", "space_group": "Fm-3m", "lattice_lengths_A": [6.322, 6.322, 6.322], "face": "(110)", "cells_in_the_ending": 1, "outer_planes_before_relaxing": "Mg₂Si, Mg₂Si at 2.2 Å", "on_the_relaxed_bare_face": "each element's outermost atom lies at a depth of 0.0 Å for Si and 0.1 Å for Mg", "note": "The lattice lengths are the unstrained crystal's, and the bare levels the strained film's.", "hse06_gap_eV": 0.54, "r2scan_rvv10_gap_without_spin_orbit_coupling_eV": 0.4, "spin_orbit_coupling_included": false, "bare_ionisation_energy_eV": 4.27, "bare_electron_affinity_eV": 3.73}, "fit": "4 cells of Mg₂Si(110) on 10 of NiBr₂(0001), with [001] along [1-100], in 114.9 Å² and 210 atoms; the film is strained by +1.9% and −0.2% in the plane and −0.3% along its normal", "values": {"valence_offset_eV": 2.11, "conduction_offset_eV": -0.63, "work_of_separation_J_per_m2": 0.29, "shortest_distance_across_A": 3.24, "interface_dipole_eV": -0.77, "alignment": "straddling (type I), with the lower conduction edge in Mg₂Si and the higher valence edge in Mg₂Si"}, "standard_errors": {}, "definitions": {"valence_offset_eV": "The film's valence edge less the substrate's.", "conduction_offset_eV": "The film's conduction edge less the substrate's.", "work_of_separation_J_per_m2": "The energy to part the interface into two relaxed slabs, with the film still strained.", "shortest_distance_across_A": "The shortest distance between an atom of the substrate and one of the film.", "interface_dipole_eV": "How far joining raises the film's levels against the substrate's, from where a common vacuum level puts them."}, "search": ["the learned potential PET-MAD, with D3's dispersion, relaxed 32 placings, and has a work of separation of 0.25 J/m² for this one", "NiBr₂ ends, before relaxing and in one cell of its face, in Br, Ni at 1.4 Å, Br at 2.8 Å", "Mg₂Si ends, before relaxing and in one cell of its face, in Mg₂Si, Mg₂Si at 2.2 Å", "the potential has no spin, and was given Mg in place of Ni", "in the search, magnetic NiBr₂ kept its bulk's structure throughout"], "other_endings": [], "bonding": "shortest distance across 3.24 Å (Mg–Br, the film's atom first); contacts within 1.17 times their covalent radii and 0.7 Å of both atoms' shortest: none", "magnetism": ["bulk NiBr₂ is antiferromagnetic, with 1.5 µB on Ni, which came lowest from 4 collinear starts in VASP's r²SCAN before it was relaxed, by 5 meV for each magnetic atom; longer and non-collinear orders weren't tried, and the real crystal's may differ", "in our DFT code's spheres, which differ from VASP's, its magnetic atoms nearest the interface have 1.5 µB on Ni, against 1.5 µB on Ni at the bare face; inside the slab they have 1.5 µB on Ni", "NiBr₂'s cells are counted as magnetic ones, and its slab's moments needn't cancel", "NiBr₂'s spin–orbit shifts are for one arbitrary direction of its spins", "with spins started as in the bulk, the joined cell has 19.6 µB, and its parts 20.0"], "moments_of_the_structures_atoms_bohr_magnetons": [0.17, 1.53, 0.17, -0.17, -1.53, -0.17, 0.17, 1.5, 0.15, 0.17, 1.53, 0.17, -0.17, -1.53, -0.17, 0.16, 1.49, 0.15, 0.17, 1.53, 0.17, -0.17, -1.53, -0.17, 0.16, 1.49, 0.14, 0.17, 1.53, 0.17, -0.17, -1.53, -0.17, 0.16, 1.49, 0.16, 0.17, 1.53, 0.17, -0.17, -1.53, -0.17, 0.16, 1.49, 0.15, 0.17, 1.53, 0.17, -0.17, -1.53, -0.17, 0.17, 1.49, 0.16, 0.17, 1.53, 0.17, -0.17, -1.53, -0.17, 0.17, 1.5, 0.16, 0.17, 1.53, 0.17, -0.17, -1.53, -0.17, 0.16, 1.49, 0.15, 0.17, 1.53, 0.17, -0.17, -1.53, -0.17, 0.17, 1.49, 0.16, 0.17, 1.53, 0.17, -0.17, -1.53, -0.17, 0.16, 1.49, 0.15, 0.0, 0.0, 0.0, 0.0, 0.0, 0.0, 0.0, 0.0, 0.0, 0.0, 0.0, 0.0, 0.0, 0.0, 0.0, 0.0, 0.0, 0.0, 0.0, 0.0, 0.0, 0.0, 0.0, 0.01, 0.01, 0.01, 0.01, -0.0, -0.0, 0.04, 0.0, 0.0, 0.0, 0.0, 0.0, 0.0, 0.0, 0.0, 0.0, 0.0, 0.0, 0.0, 0.0, 0.0, 0.0, 0.0, 0.0, 0.0, 0.0, 0.0, 0.0, 0.0, 0.0, 0.01, 0.01, 0.01, 0.01, -0.0, -0.0, 0.04, 0.0, 0.0, 0.0, 0.0, 0.0, 0.0, 0.0, 0.0, 0.0, 0.0, 0.0, 0.0, 0.0, 0.0, 0.0, 0.0, 0.0, 0.0, 0.0, 0.0, 0.0, 0.0, 0.0, 0.01, 0.01, 0.01, 0.01, -0.0, -0.0, 0.04, 0.0, 0.0, 0.0, 0.0, 0.0, 0.0, 0.0, 0.0, 0.0, 0.0, 0.0, 0.0, 0.0, 0.0, 0.0, 0.0, 0.0, 0.0, 0.0, 0.0, 0.0, 0.0, 0.0, 0.01, 0.01, 0.01, 0.0, -0.0, -0.0, 0.04], "structure": {"cell_A": [[0.0, 6.31, 0.0], [-18.214, 0.0, 0.0], [0.0, 0.0, 51.84]], "symbols": "Br Ni Br Br Ni Br Br Ni Br Br Ni Br Br Ni Br Br Ni Br Br Ni Br Br Ni Br Br Ni Br Br Ni Br Br Ni Br Br Ni Br Br Ni Br Br Ni Br Br Ni Br Br Ni Br Br Ni Br Br Ni Br Br Ni Br Br Ni Br Br Ni Br Br Ni Br Br Ni Br Br Ni Br Br Ni Br Br Ni Br Br Ni Br Br Ni Br Br Ni Br Br Ni Br Mg Mg Si Mg Mg Si Mg Mg Si Mg Mg Si Mg Mg Si Mg Mg Si Mg Mg Si Mg Mg Si Mg Mg Si Mg Mg Si Mg Mg Si Mg Mg Si Mg Mg Si Mg Mg Si Mg Mg Si Mg Mg Si Mg Mg Si Mg Mg Si Mg Mg Si Mg Mg Si Mg Mg Si Mg Mg Si Mg Mg Si Mg Mg Si Mg Mg Si Mg Mg Si Mg Mg Si Mg Mg Si Mg Mg Si Mg Mg Si Mg Mg Si Mg Mg Si Mg Mg Si Mg Mg Si Mg Mg Si Mg Mg Si Mg Mg Si Mg Mg Si Mg Mg Si Mg Mg Si", "substrate_atoms": 90, "positions_from_the_learned_potential_A": [[-14.57, 0.0, 6.71], [-12.75, 1.05, 8.13], [-14.57, 2.1, 9.55], [-12.75, 1.05, 12.78], [-14.57, 2.1, 14.2], [-14.57, 0.0, 15.62], [-14.57, 2.1, 18.85], [-14.57, 0.0, 20.27], [-12.75, 1.05, 21.69], [-16.39, 3.15, 6.71], [-14.57, 4.21, 8.13], [-16.39, 5.26, 9.55], [-14.57, 4.21, 12.78], [-16.39, 5.26, 14.2], [-16.39, 3.15, 15.62], [-16.39, 5.26, 18.85], [-16.39, 3.15, 20.27], [-14.57, 4.21, 21.69], [-10.93, 0.0, 6.71], [-9.11, 1.05, 8.13], [-10.93, 2.1, 9.55], [-9.11, 1.05, 12.78], [-10.93, 2.1, 14.2], [-10.93, 0.0, 15.62], [-10.93, 2.1, 18.85], [-10.93, 0.0, 20.27], [-9.11, 1.05, 21.69], [-12.75, 3.15, 6.71], [-10.93, 4.21, 8.13], [-12.75, 5.26, 9.55], [-10.93, 4.21, 12.78], [-12.75, 5.26, 14.2], [-12.75, 3.15, 15.62], [-12.75, 5.26, 18.85], [-12.75, 3.15, 20.27], [-10.93, 4.21, 21.69], [-7.29, 0.0, 6.71], [-5.46, 1.05, 8.13], [-7.29, 2.1, 9.55], [-5.46, 1.05, 12.78], [-7.29, 2.1, 14.2], [-7.29, 0.0, 15.62], [-7.29, 2.1, 18.85], [-7.29, 0.0, 20.27], [-5.46, 1.05, 21.69], [-9.11, 3.15, 6.71], [-7.29, 4.21, 8.13], [-9.11, 5.26, 9.55], [-7.29, 4.21, 12.78], [-9.11, 5.26, 14.2], [-9.11, 3.15, 15.62], [-9.11, 5.26, 18.85], [-9.11, 3.15, 20.27], [-7.29, 4.21, 21.69], [-3.64, 0.0, 6.71], [-1.82, 1.05, 8.13], [-3.64, 2.1, 9.55], [-1.82, 1.05, 12.78], [-3.64, 2.1, 14.2], [-3.64, 0.0, 15.62], [-3.64, 2.1, 18.85], [-3.64, 0.0, 20.27], [-1.82, 1.05, 21.69], [-5.46, 3.15, 6.71], [-3.64, 4.21, 8.13], [-5.46, 5.26, 9.55], [-3.64, 4.21, 12.78], [-5.46, 5.26, 14.2], [-5.46, 3.15, 15.62], [-5.46, 5.26, 18.85], [-5.46, 3.15, 20.27], [-3.64, 4.21, 21.69], [-18.21, 0.0, 6.71], [-16.39, 1.05, 8.13], [-18.21, 2.1, 9.55], [-16.39, 1.05, 12.78], [-18.21, 2.1, 14.2], [-18.21, 0.0, 15.62], [-18.21, 2.1, 18.85], [0.0, 0.0, 20.27], [-16.39, 1.05, 21.69], [-1.82, 3.15, 6.71], [-18.21, 4.21, 8.13], [-1.82, 5.26, 9.55], [-18.21, 4.21, 12.78], [-1.82, 5.26, 14.2], [-1.82, 3.15, 15.62], [-1.82, 5.26, 18.85], [-1.82, 3.15, 20.27], [-0.0, 4.21, 21.69], [-2.3, 4.02, 45.0], [-2.3, 1.13, 45.01], [-4.58, 2.58, 45.13], [-4.58, 1.02, 42.9], [-4.58, 4.14, 42.9], [-2.3, 5.73, 42.92], [-2.3, 4.15, 40.65], [-2.3, 1.01, 40.65], [-4.58, 2.58, 40.65], [-4.58, 1.0, 38.43], [-4.58, 4.16, 38.43], [-2.3, 5.73, 38.43], [-2.3, 4.15, 36.2], [-2.3, 1.01, 36.2], [-4.58, 2.58, 36.2], [-4.58, 1.0, 33.97], [-4.58, 4.16, 33.97], [-2.3, 5.73, 33.97], [-2.3, 4.15, 31.74], [-2.3, 1.01, 31.74], [-4.58, 2.58, 31.74], [-4.58, 0.98, 29.51], [-4.57, 4.17, 29.51], [-2.3, 5.74, 29.56], [-2.29, 4.2, 27.29], [-2.3, 0.99, 27.3], [-4.57, 2.58, 27.25], [-4.59, 0.86, 25.17], [-4.56, 4.29, 25.16], [-2.3, 5.75, 25.11], [-6.86, 4.02, 45.0], [-6.86, 1.13, 45.01], [-9.13, 2.58, 45.13], [-9.13, 1.02, 42.9], [-9.13, 4.14, 42.9], [-6.85, 5.73, 42.92], [-6.86, 4.15, 40.65], [-6.86, 1.01, 40.65], [-9.13, 2.58, 40.65], [-9.13, 1.0, 38.43], [-9.13, 4.16, 38.43], [-6.86, 5.73, 38.43], [-6.86, 4.15, 36.2], [-6.86, 1.01, 36.2], [-9.13, 2.58, 36.2], [-9.13, 1.0, 33.97], [-9.13, 4.16, 33.97], [-6.86, 5.73, 33.97], [-6.86, 4.15, 31.74], [-6.86, 1.01, 31.74], [-9.13, 2.58, 31.74], [-9.13, 0.97, 29.52], [-9.13, 4.16, 29.51], [-6.85, 5.73, 29.56], [-6.85, 4.17, 27.3], [-6.86, 0.97, 27.3], [-9.13, 2.55, 27.25], [-9.13, 0.86, 25.11], [-9.13, 4.3, 25.22], [-6.85, 5.72, 25.12], [-11.41, 4.02, 45.0], [-11.41, 1.13, 45.01], [-13.69, 2.58, 45.13], [-13.68, 1.02, 42.9], [-13.68, 4.14, 42.9], [-11.41, 5.73, 42.92], [-11.41, 4.15, 40.65], [-11.41, 1.01, 40.65], [-13.69, 2.58, 40.65], [-13.69, 1.0, 38.43], [-13.69, 4.16, 38.43], [-11.41, 5.73, 38.43], [-11.41, 4.15, 36.2], [-11.41, 1.01, 36.2], [-13.69, 2.58, 36.2], [-13.69, 1.0, 33.97], [-13.69, 4.16, 33.97], [-11.41, 5.73, 33.97], [-11.41, 4.15, 31.74], [-11.41, 1.01, 31.74], [-13.69, 2.58, 31.74], [-13.68, 0.98, 29.51], [-13.69, 4.17, 29.51], [-11.41, 5.73, 29.56], [-11.41, 4.17, 27.3], [-11.4, 0.97, 27.3], [-13.68, 2.58, 27.25], [-13.67, 0.86, 25.17], [-13.7, 4.29, 25.16], [-11.4, 5.72, 25.12], [-15.96, 4.02, 45.0], [-15.96, 1.13, 45.01], [-0.02, 2.58, 45.13], [-0.02, 1.02, 42.9], [-0.02, 4.14, 42.9], [-15.96, 5.73, 42.92], [-15.96, 4.15, 40.65], [-15.96, 1.01, 40.65], [-0.03, 2.58, 40.65], [-0.03, 1.0, 38.43], [-0.03, 4.16, 38.43], [-15.96, 5.73, 38.43], [-15.96, 4.15, 36.2], [-15.96, 1.01, 36.2], [-0.03, 2.58, 36.2], [-0.03, 1.0, 33.97], [-0.03, 4.16, 33.97], [-15.96, 5.73, 33.97], [-15.96, 4.15, 31.74], [-15.96, 1.01, 31.74], [-0.03, 2.58, 31.74], [-0.02, 0.99, 29.51], [-0.02, 4.18, 29.52], [-15.96, 5.74, 29.56], [-15.96, 4.19, 27.29], [-15.95, 0.99, 27.3], [-0.02, 2.6, 27.25], [-0.02, 0.86, 25.22], [-0.02, 4.29, 25.1], [-15.96, 5.75, 25.11]], "relaxed_positions_A": [[-14.57, 0.0, 6.71], [-12.75, 1.05, 8.13], [-14.57, 2.1, 9.55], [-12.75, 1.05, 12.78], [-14.57, 2.1, 14.2], [-14.57, 0.0, 15.62], [-14.58, 2.1, 18.87], [-14.57, 0.01, 20.29], [-12.77, 1.07, 21.75], [-16.39, 3.15, 6.71], [-14.57, 4.21, 8.13], [-16.39, 5.26, 9.55], [-14.57, 4.21, 12.78], [-16.39, 5.26, 14.2], [-16.39, 3.15, 15.62], [-16.39, 5.26, 18.9], [-16.39, 3.14, 20.29], [-14.55, 4.19, 21.74], [-10.93, 0.0, 6.71], [-9.11, 1.05, 8.13], [-10.93, 2.1, 9.55], [-9.11, 1.05, 12.78], [-10.93, 2.1, 14.2], [-10.93, 0.0, 15.62], [-10.93, 2.08, 18.88], [-10.93, -0.01, 20.3], [-9.11, 1.06, 21.78], [-12.75, 3.15, 6.71], [-10.93, 4.21, 8.13], [-12.75, 5.26, 9.55], [-10.93, 4.21, 12.78], [-12.75, 5.26, 14.2], [-12.75, 3.15, 15.62], [-12.75, 5.26, 18.89], [-12.75, 3.15, 20.27], [-10.92, 4.19, 21.7], [-7.29, 0.0, 6.71], [-5.46, 1.05, 8.13], [-7.29, 2.1, 9.55], [-5.46, 1.05, 12.78], [-7.29, 2.1, 14.2], [-7.29, 0.0, 15.62], [-7.28, 2.08, 18.89], [-7.28, -0.01, 20.31], [-5.44, 1.07, 21.75], [-9.11, 3.15, 6.71], [-7.29, 4.21, 8.13], [-9.11, 5.26, 9.55], [-7.29, 4.21, 12.78], [-9.11, 5.26, 14.2], [-9.11, 3.15, 15.62], [-9.11, 5.27, 18.88], [-9.11, 3.15, 20.27], [-7.3, 4.19, 21.7], [-3.64, 0.0, 6.71], [-1.82, 1.05, 8.13], [-3.64, 2.1, 9.55], [-1.82, 1.05, 12.78], [-3.64, 2.1, 14.2], [-3.64, 0.0, 15.62], [-3.64, 2.1, 18.87], [-3.64, 0.01, 20.29], [-1.81, 1.07, 21.72], [-5.46, 3.15, 6.71], [-3.64, 4.21, 8.13], [-5.46, 5.26, 9.55], [-3.64, 4.21, 12.78], [-5.46, 5.26, 14.2], [-5.46, 3.15, 15.62], [-5.46, 5.27, 18.89], [-5.46, 3.15, 20.27], [-3.67, 4.19, 21.74], [-18.21, 0.0, 6.71], [-16.39, 1.05, 8.13], [-18.21, 2.1, 9.55], [-16.39, 1.05, 12.78], [-18.21, 2.1, 14.2], [-18.21, 0.0, 15.62], [-18.21, 2.12, 18.87], [-0.0, 0.02, 20.29], [-16.4, 1.07, 21.72], [-1.82, 3.15, 6.71], [-18.21, 4.21, 8.13], [-1.82, 5.26, 9.55], [-18.21, 4.21, 12.78], [-1.82, 5.26, 14.2], [-1.82, 3.15, 15.62], [-1.82, 5.26, 18.9], [-1.82, 3.15, 20.29], [0.0, 4.19, 21.77], [-2.3, 4.02, 45.01], [-2.3, 1.13, 45.02], [-4.58, 2.58, 45.14], [-4.57, 1.02, 42.91], [-4.57, 4.14, 42.91], [-2.3, 5.73, 42.93], [-2.3, 4.15, 40.66], [-2.3, 1.01, 40.66], [-4.58, 2.58, 40.66], [-4.58, 1.0, 38.44], [-4.58, 4.16, 38.44], [-2.3, 5.73, 38.44], [-2.3, 4.15, 36.21], [-2.3, 1.01, 36.21], [-4.58, 2.58, 36.21], [-4.58, 1.0, 33.98], [-4.58, 4.16, 33.98], [-2.3, 5.73, 33.98], [-2.3, 4.15, 31.75], [-2.3, 1.01, 31.75], [-4.58, 2.58, 31.75], [-4.58, 0.99, 29.51], [-4.57, 4.17, 29.51], [-2.3, 5.74, 29.56], [-2.29, 4.19, 27.27], [-2.31, 1.0, 27.29], [-4.57, 2.58, 27.23], [-4.59, 0.87, 25.09], [-4.56, 4.29, 25.1], [-2.3, 5.75, 25.1], [-6.85, 4.02, 45.01], [-6.85, 1.13, 45.02], [-9.13, 2.58, 45.14], [-9.13, 1.02, 42.91], [-9.13, 4.14, 42.91], [-6.85, 5.73, 42.93], [-6.85, 4.15, 40.66], [-6.85, 1.01, 40.66], [-9.13, 2.58, 40.66], [-9.13, 1.0, 38.44], [-9.13, 4.16, 38.44], [-6.85, 5.73, 38.44], [-6.85, 4.15, 36.21], [-6.85, 1.01, 36.21], [-9.13, 2.58, 36.21], [-9.13, 1.0, 33.98], [-9.13, 4.16, 33.98], [-6.85, 5.73, 33.98], [-6.85, 4.15, 31.75], [-6.85, 1.01, 31.75], [-9.13, 2.58, 31.75], [-9.13, 0.98, 29.51], [-9.13, 4.16, 29.5], [-6.85, 5.73, 29.56], [-6.84, 4.16, 27.29], [-6.86, 0.97, 27.28], [-9.13, 2.55, 27.23], [-9.13, 0.88, 25.01], [-9.13, 4.3, 25.17], [-6.85, 5.72, 25.1], [-11.41, 4.02, 45.01], [-11.41, 1.13, 45.02], [-13.68, 2.58, 45.14], [-13.68, 1.02, 42.91], [-13.68, 4.14, 42.91], [-11.4, 5.73, 42.93], [-11.41, 4.15, 40.66], [-11.41, 1.01, 40.66], [-13.68, 2.58, 40.66], [-13.68, 1.0, 38.44], [-13.68, 4.16, 38.44], [-11.41, 5.73, 38.44], [-11.41, 4.15, 36.21], [-11.41, 1.01, 36.21], [-13.68, 2.58, 36.21], [-13.68, 1.0, 33.98], [-13.68, 4.16, 33.98], [-11.41, 5.73, 33.98], [-11.41, 4.15, 31.75], [-11.41, 1.01, 31.75], [-13.68, 2.58, 31.75], [-13.68, 0.99, 29.51], [-13.69, 4.17, 29.51], [-11.41, 5.73, 29.56], [-11.41, 4.16, 27.29], [-11.4, 0.97, 27.28], [-13.68, 2.58, 27.23], [-13.66, 0.87, 25.1], [-13.7, 4.29, 25.09], [-11.41, 5.72, 25.1], [-15.96, 4.02, 45.01], [-15.96, 1.13, 45.02], [-0.02, 2.58, 45.14], [-0.02, 1.02, 42.91], [-0.02, 4.14, 42.91], [-15.96, 5.73, 42.93], [-15.96, 4.15, 40.66], [-15.96, 1.01, 40.66], [-0.02, 2.58, 40.66], [-0.02, 1.0, 38.44], [-0.02, 4.16, 38.44], [-15.96, 5.73, 38.44], [-15.96, 4.15, 36.21], [-15.96, 1.01, 36.21], [-0.02, 2.58, 36.21], [-0.02, 1.0, 33.98], [-0.02, 4.16, 33.98], [-15.96, 5.73, 33.98], [-15.96, 4.15, 31.75], [-15.96, 1.01, 31.75], [-0.02, 2.58, 31.75], [-0.02, 0.99, 29.5], [-0.02, 4.18, 29.51], [-15.96, 5.74, 29.55], [-15.97, 4.19, 27.27], [-15.95, 1.0, 27.29], [-0.02, 2.6, 27.22], [-0.02, 0.86, 25.17], [-0.02, 4.28, 25.01], [-15.96, 5.75, 25.1]], "largest_force_eV_per_A": 0.072}, "run_times": ["structure search with the learned potential PET-MAD and D3 (210 atoms): 179 s on 16 vCPUs (AMD EPYC).", "r²SCAN+rVV10 potentials and edges of a bulk crystal in our DFT code, 2 runs (3 to 6 atoms): 5 to 11 s each on 16 vCPUs (AMD EPYC, Intel Xeon).", "HSE06 band edges of a bulk crystal in our DFT code, 2 runs (3 to 6 atoms): 7 to 20 s each on 16 vCPUs (AMD EPYC, Intel Xeon).", "r²SCAN+rVV10 relaxation of a slab in our DFT code (210 atoms): 1,896 s on 60 vCPUs (Intel Xeon).", "r²SCAN+rVV10 single point of a slab in our DFT code (210 atoms): 572 s on 60 vCPUs (Intel Xeon).", "r²SCAN+rVV10 relaxation of a slab in our DFT code, 2 runs (90 to 120 atoms): 32 to 93 s each on 16 vCPUs (Intel Xeon).", "r²SCAN+rVV10 single point of a slab in our DFT code, 2 runs (90 to 120 atoms): 15 to 148 s each on 16 vCPUs (AMD EPYC, Intel Xeon)."]}